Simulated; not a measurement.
{"film": "amorphous Ga–Zn oxide (Ga:Zn = 1:5)", "defect": "one added O", "series": "Added O atoms in amorphous Ga–Zn oxide (Ga:Zn = 1:5), from site to site", "method": "Plane-wave PAW DFT in our DFT code, at the one k-point (¼, ¼, ¼) and at the film's own fixed lattice. r²SCAN found the structures, with the middle of a smooth cutoff at 330 eV in the searches and then at 540 eV. HSE06, DD-PBE0 and HISS are single points at those structures, at 510 eV. DD-PBE0 has 1/ε∞ = 0.288 of exact exchange, by the film's calculated ε∞, and HISS is a double range-separated hybrid. An even number of electrons was relaxed without spin, and then tested for a lower magnetic state in r²SCAN, but in the hybrids only at a peroxide's saddles with a narrow gap. \"HSE06, relaxed\" is no single point, but has each structure converged again in HSE06. At each charge DFT relaxed starting structures about the site. Where a first round of those gave a form of the wanted sort, with an even number of electrons, a learned potential proposed more. The lowest form of that sort was taken, which needn't be the lowest in the cell. Where hops were searched, it then settled, step by step, into any lower minimum that it reaches with its charge kept, either over less than 0.2 eV or, if that minimum is no hop away, by a way no higher than its lowest hop. The film wasn't annealed about it. At −2 the added O is an oxide ion like the rest, and is taken to be the one that is left over when all O are matched to the perfect film's sites by the least movement. At 0 two O are bonded, as a peroxide. The first starts lay within about 3.5 Å of the chosen O, and were followed wherever they relaxed to. The charge −1, which has one hole within 4.2 Å of the added O, was searched from their forms. A single hole counts as trapped if two atoms have at least 0.45 of its spin in r²SCAN, by Hirshfeld's moments. r²SCAN tends to spread a hole, and to distort the film too little about it. It may find none where a hybrid would, and the hybrids' single points may bind one too weakly. That, or a missed form, would make the correlation energy U too low. So a hole was also relaxed in HSE06 directly, with the metals pushed back from one O near the defect, and the spin set there. It began from r²SCAN's lowest minimum, or from the form with no hole, and r²SCAN's starts may include its result. In \"HSE06, relaxed\", levels and comparisons between sites take the lower of the two forms, unless that hole went over 4.2 Å away. Where it's over 0.1 eV the lower, those comparisons leave out the other methods' values that involve this charge, as a film's means always do. They leave out those values in every method where HSE06's hole didn't stay at the defect, and r²SCAN's lies over 0.2 eV above one that spread or went elsewhere. A hop moves the defect by over 1.5 Å, or changes which anions are bonded to each other. It keeps its charge all the way, and in r²SCAN has a barrier back of at least 0.15 eV. Ways on which the charge leaves for a band weren't aimed at, and don't count. An oxide ion often moves by pushing on the next, so any O within 3 Å of it may make that move. But where the spare's own place moves no more than 1.5 Å, it's called a rearrangement, and isn't ranked among the ion's hops. A peroxide's paths were searched without spin, so a lower one on which its two holes part would be missed. A hop's barrier is r²SCAN's highest saddle over the start, with no zero-point energy or correction for images. Where it has several, those within 0.1 eV of that one were tested too, and some lower ones, as where its prefactor is large. So was every saddle at which a peroxide's bond is over 1.6 Å long, or shared with a third O, as the hybrids raise those. Its rate adds the waiting time over any of them that lengthens the wait by a quarter or more in some method. An untested one may still be the slowest. A rate is along that one way, and counts no time in any minimum but the start. A hop's end may fall further. A single hop may be undone, so these aren't the activation energies of diffusion. Climbing-image nudged elastic bands (NEBs) ran towards the likeliest neighbouring minima. A saddle was sought at each hump, and any that converged was relaxed down both sides, until saddles, or NEBs with no hump, joined the two ends, or a few rounds had run. The lowest hops found are given, with each sort of end in turn. Rates are from harmonic transition-state theory with quantum modes and no thermal expansion, times Skodje and Truhlar's tunnelling factor for a parabolic barrier. A prefactor is one saddle's rate divided by exp(−barrier/kT), so it includes the zero-point energy, which the barrier leaves out. Every method's rate has r²SCAN's prefactor, in which any other mode within 15 cm⁻¹ of zero counts as 15. The modes are the whole cell's, at the lower cutoff. Structures and charges are r²SCAN's. A way that was still unjoined after a few rounds of NEBs was dropped, unless those put it under every joined hop, in which case more were run. In, Ga and Zn count as bonded to O, F or N within 2.65, 2.35 and 2.5 Å, and to Cl within 0.35 more. Two anions are bonded within 2.1 Å, or 2.3 with Cl. A metal's count of O leaves out an added O₂. Its bond to O is broken or made if it passes that length by 0.15 Å on both sides.", "film's_making": "The film is modelled by 7 cubic, periodic and stoichiometric cells of 150 atoms, with no surface and no hydrogen of their own. A learned potential cooled each from a melt, at 30 K/ps from 1,900 to 700 K, at no pressure. Most compositions were cooled more slowly, but those like this one then tend to crystallise. 1 more of this film's cells was dropped for beginning to crystallise. r²SCAN relaxed the cells to zero pressure, though a cube keeps a shear stress of about 1 GPa, and aged them: it put a vacancy (neutral, and +2) or a proton at each O, or a hydride beside each metal atom, relaxed, undid that and relaxed again, and kept any form that was over 0.04 eV lower with no O–O or metal–metal bond. A wider search can still find lower ones. A sputtered or ALD film isn't made so, and its structure may differ.", "known_errors": "At 14 sites of seven such defects in two compositions, r²SCAN's search was repeated with about twice the starts and paths. Two, of F and Cl in an O's place, found lower starts and hadn't ended. Of the others' 14 lowest barriers, eight stayed within 0.05 eV, and six fell, by 3 to 23%, so a lower hop is often missed. Converged again in cells four times as large, in r²SCAN at the lower cutoff, 13 barriers moved by 0.06 eV (root mean square; 4% of their mean), and one of them by about 20%. Another, which moves 26 atoms, didn't converge there. At the same structures, 94 r²SCAN barriers, none of them O₂'s, differed in VASP by 0.05 eV (root mean square; 4% of their mean), and the oxide ion's by 9%. Against the RPA at the same structures, 131 barriers of F, Cl, N₂ and the oxide ion differed by 8% in r²SCAN, 4% in HSE06, 5% in DD-PBE0 and 14% in HISS (root mean squares, over their mean of 1.3 eV). But 31 of a peroxide were on average 5% under the RPA's in r²SCAN, and 28% over it in HSE06, 33% in DD-PBE0 and 55% in HISS. These defects' prefactors weren't tested, and nor was the harmonic approximation.", "lab_check": "We know of no measured barrier or rate that is surely this defect's, so these values are unchecked.", "cell": {"atoms": "Ga12 Zn60 O78", "side_Å": 12.43, "film's_density_g/cm³": 5.27}, "site": "cell 1, site 86, an O that was chosen at random, apart from its cell's others", "charges": [{"charge": "−2", "start": {"it_is": "an oxide ion", "its_anions": [{"atom": "O", "its_metals_(and_how_many_O_each_has)": "Ga at 1.79 Å (4 O), Zn at 1.91 Å (4 O), Zn at 1.91 Å (4 O)", "Bader_charge_e": -1.31}]}, "other_charges'_lowest_forms,_with_electrons_at_the_conduction_edge": {"0": {"away_Å": 2.3, "over_this_start,_with_that_move_but_no_barrier_eV": {"r²SCAN": 1.82, "HSE06": 2.26, "DD-PBE0": 3.18, "HISS": 3.1, "HSE06, relaxed": 2.27}}, "−1": {"away_Å": 0.7, "over_this_start,_with_that_move_but_no_barrier_eV": {"r²SCAN": 0.93, "HSE06": 1.42, "DD-PBE0": 1.91, "HISS": 1.97, "HSE06, relaxed": 1.4}}}, "search": "22 relaxations at neighbouring places, 15 NEBs and 18 saddles, some of which may be the same", "hops": [{"hop": "the spare oxide ion moves on", "the_spare's_place_moves,_whichever_O_takes_it,_by_Å": 1.55, "saddles_on_the_way": 2, "film's_change": {"furthest_move": "O by 1.78 Å", "move_over_0.5_Å": "6 O, 3 Zn and 2 Ga", "bonds_broken": "7 Zn–O", "bonds_made": "5 Zn–O"}, "saddle": {"its_unstable_mode_moves_most": "O", "moving_O's_metals": "Ga at 1.83 Å (4 O), Zn at 1.90 Å (4 O)", "atoms_within_3.5_Å_of_the_moving_O_xyz": "O 0.00 0.00 0.00; Ga -0.89 0.47 -1.52; Zn -1.08 -1.01 1.20; Ga 1.34 0.45 1.88; Zn -0.89 2.21 0.94; O 0.34 -0.93 2.46; Zn 2.05 -1.86 0.06; O 0.45 0.30 -2.76; O 2.69 -0.26 0.79; O -1.95 1.88 -0.77; O 0.90 2.24 1.69; O -2.21 -0.63 -2.18; O -2.98 -0.54 1.45; O -1.46 -2.92 1.13", "imaginary_wavenumber_cm⁻¹": 116}, "end": {"it_is": "an oxide ion", "its_anions": [{"atom": "O", "its_metals_(and_how_many_O_each_has)": "Ga at 1.81 Å (4 O), Zn at 1.96 Å (4 O), Zn at 2.05 Å (5 O), Zn at 2.42 Å (5 O)", "Bader_charge_e": -1.3}]}, "end_over_the_start_eV": {"r²SCAN": 0.14, "HSE06": 0.2, "DD-PBE0": 0.23, "HISS": 0.29, "HSE06, relaxed": 0.2}, "barrier_eV": {"r²SCAN": 0.52, "HSE06": 0.57, "DD-PBE0": 0.6, "HISS": 0.72, "HSE06, relaxed": 0.57}, "barrier's_range_across_methods": {"eV": 0.2, "percent_of_their_mean": 34}, "zero-point_change_eV": -0.05, "rates": {"100 °C": {"prefactor_THz": 14.0, "log10_of_the_rate_per_second": {"r²SCAN": 6.2, "HSE06": 5.5, "DD-PBE0": 5.0, "HISS": 3.4, "HSE06, relaxed": 5.5}, "range_in_decades": 2.8}, "250 °C": {"prefactor_THz": 12.0, "log10_of_the_rate_per_second": {"r²SCAN": 8.1, "HSE06": 7.6, "DD-PBE0": 7.3, "HISS": 6.1, "HSE06, relaxed": 7.6}, "range_in_decades": 2.0}, "400 °C": {"prefactor_THz": 11.0, "log10_of_the_rate_per_second": {"r²SCAN": 9.2, "HSE06": 8.8, "DD-PBE0": 8.5, "HISS": 7.6, "HSE06, relaxed": 8.8}, "range_in_decades": 1.5}}}], "notes": ["r²SCAN's search also met a minimum 0.31 eV under the start, with the defect 1.5 Å away and 16 of the atoms moved by over 0.5 Å. That may be a gain of the film's own."]}, {"charge": "0", "start": {"it_is": "a peroxide ion", "bonds": ["O–O at 1.497 Å"], "its_anions": [{"atom": "O", "its_metals_(and_how_many_O_each_has)": "Zn at 1.94 Å (4 O), Zn at 2.00 Å (4 O)", "Bader_charge_e": -0.71}, {"atom": "O", "its_metals_(and_how_many_O_each_has)": "Zn at 1.96 Å (4 O), Zn at 1.97 Å (4 O)", "Bader_charge_e": -0.69}]}, "other_charges'_lowest_forms,_with_electrons_at_the_conduction_edge": {"−1": {"away_Å": 2.1, "over_this_start,_with_that_move_but_no_barrier_eV": {"r²SCAN": -0.89, "HSE06": -0.85, "DD-PBE0": -1.27, "HISS": -1.13, "HSE06, relaxed": -0.87}}, "−2": {"away_Å": 2.3, "over_this_start,_with_that_move_but_no_barrier_eV": {"r²SCAN": -1.82, "HSE06": -2.26, "DD-PBE0": -3.18, "HISS": -3.1, "HSE06, relaxed": -2.27}}}, "search": "36 relaxations at neighbouring places, 11 NEBs and 17 saddles, some of which may be the same", "hops": [{"hop": "the O–O bond passes to another pair of O", "saddles_on_the_way": 1, "film's_change": {"furthest_move": "O by 2.26 Å", "move_over_0.5_Å": "4 O", "bonds_broken": "3 Zn–O", "bonds_made": "3 Zn–O"}, "saddle": {"its_unstable_mode_moves_most": "O", "bonds": ["O–O at 1.966 Å"], "its_anions": [{"atom": "O", "its_metals_(and_how_many_O_each_has)": "Zn at 1.93 Å (4 O), Zn at 1.97 Å (5 O), Zn at 2.05 Å (4 O), Zn at 2.16 Å (5 O)", "Bader_charge_e": -1.0}, {"atom": "O", "its_metals_(and_how_many_O_each_has)": "Zn at 1.98 Å (4 O), Zn at 2.19 Å (5 O), Zn at 2.47 Å (5 O)", "Bader_charge_e": -0.72}], "moving_O's_metals": "Zn at 1.98 Å (4 O), Zn at 2.19 Å (5 O), Zn at 2.47 Å (5 O)", "atoms_within_3.5_Å_of_the_moving_O_xyz": "O 0.00 0.00 0.00; O 1.92 -0.02 -0.43; Zn 1.26 0.53 1.43; O -1.74 0.66 1.08; Zn 0.86 -1.11 -1.68; Zn -1.75 1.63 -0.62; Zn -1.62 -1.12 1.82; O -0.19 2.72 -0.95; O 1.50 -2.63 -0.67; O 0.67 2.19 2.20; Zn 1.04 3.08 0.47; O 2.22 -0.94 2.27; Zn -1.25 1.93 2.47; Zn 3.00 -1.60 0.58; O -1.69 -2.87 0.95; Zn 0.12 -3.47 0.29", "imaginary_wavenumber_cm⁻¹": 260}, "end": {"it_is": "a peroxide ion", "bonds": ["O–O at 1.501 Å"], "its_anions": [{"atom": "O", "its_metals_(and_how_many_O_each_has)": "Zn at 1.95 Å (4 O), Zn at 2.02 Å (5 O)", "Bader_charge_e": -0.68}, {"atom": "O", "its_metals_(and_how_many_O_each_has)": "Zn at 1.95 Å (4 O), Zn at 2.04 Å (4 O), Zn at 2.12 Å (5 O)", "Bader_charge_e": -0.74}]}, "end_over_the_start_eV": {"r²SCAN": 0.56, "HSE06": 0.6, "DD-PBE0": 0.62, "HISS": 0.67, "HSE06, relaxed": 0.6}, "barrier_eV": {"r²SCAN": 1.38, "HSE06": 1.89, "DD-PBE0": 2.01, "HISS": 2.34, "HSE06, relaxed": 1.84}, "barrier's_range_across_methods": {"eV": 0.95, "percent_of_their_mean": 50}, "zero-point_change_eV": -0.1, "rates": {"100 °C": {"prefactor_THz": 350.0, "log10_of_the_rate_per_second": {"r²SCAN": -4.1, "HSE06": -11.0, "DD-PBE0": -12.6, "HISS": -17.0, "HSE06, relaxed": -10.3}, "range_in_decades": 12.9}, "250 °C": {"prefactor_THz": 230.0, "log10_of_the_rate_per_second": {"r²SCAN": 1.0, "HSE06": -3.8, "DD-PBE0": -5.0, "HISS": -8.1, "HSE06, relaxed": -3.3}, "range_in_decades": 9.2}, "400 °C": {"prefactor_THz": 200.0, "log10_of_the_rate_per_second": {"r²SCAN": 3.9, "HSE06": 0.2, "DD-PBE0": -0.7, "HISS": -3.2, "HSE06, relaxed": 0.5}, "range_in_decades": 7.1}}}], "barriers_of_the_other_hops_that_were_found,_in_r²SCAN_at_the_lower_cutoff_eV": [1.41, 1.57, 1.61, 1.88, 2.19, 2.19], "notes": ["r²SCAN's search found a way at about 1.35 eV on which its charge or spin doesn't stay in place, and which isn't counted.", "In r²SCAN, HSE06, DD-PBE0, HISS and relaxed HSE06, another charge's lowest form lies under the top of every hop that was found, so it may sooner change its charge in a film that has free electrons. Doing so in place may take more."]}], "note_on_the_runs": "A run of rough relaxations has up to four, with the time of all and the steps of the longest.", "run_times": ["rough r²SCAN relaxations of a search, in our DFT code, 15 runs (151 atoms): 284 to 1,576 s each on 4 vCPUs (AMD EPYC, AMD EPYC 9755, Intel Xeon).", "rough r²SCAN bands, with their saddles and descents, in our DFT code, 26 runs (151 atoms): 423 to 3,967 s each on 4 vCPUs (AMD EPYC, Intel Xeon).", "r²SCAN saddle search and single point, in our DFT code, 2 runs (151 atoms): 156 to 843 s each on 8 vCPUs (AMD EPYC, Intel Xeon).", "single points in HSE06, DD-PBE0, HISS, with the search for lower states, in our DFT code, 4 runs (151 atoms): 34 to 53 s each on one H100.", "HSE06 saddle search and single point, in our DFT code, 2 runs (151 atoms): 21 to 51 s each on one H100.", "r²SCAN relaxation and single point, in our DFT code, 2 runs (151 atoms): 127 to 129 s each on 8 vCPUs (AMD EPYC).", "HSE06 relaxation and single point, in our DFT code, 2 runs (151 atoms): 18 to 25 s each on one H100.", "the whole cell's rough r²SCAN force constants, by finite differences, in our DFT code, 3 runs (151 atoms): 142 to 164 s each on one H100.", "the whole cell's rough r²SCAN force constants, by finite differences, in our DFT code (151 atoms): 9,398 s on 4 vCPUs (AMD EPYC)."]}